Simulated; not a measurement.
{"series": "Thermal ALD from Rh(MeCp)(chd) and O3", "what_changes": "the film or its face", "about": "These values are gathered from the members' own records, and the series may have further members that aren't given here. A pair of members is compared in the methods that have both. The methods disagree on it if two put it in opposite orders, each by more than any stated margin, and it's otherwise too close to tell if one is within that margin. Signs are counted likewise. A percentage is null where the mean size is within the margin. Agreement between methods doesn't show that they're right.", "quantities": [{"quantity": "the lowest temperature at which the film grows, limited or not, in K", "methods_and_checks": ["Our own mean-field simulations of thermal ALD on one face of the film, every 25 °C from 50 to 650 °C, with rate constants from plane-wave DFT: rev-vdW-DF2's structures and vibrations, and each functional's single points. Doses are 10 Pa of the precursor for 2 s and 100 Pa of each co-reactant for 10 s. optB88-vdW is close kin to rev-vdW-DF2, and RPBE has no dispersion, which can give a molecule a false barrier to landing. The model has only the film's own surface and buries free carbon only where a quantity says so, so it can miss the decomposition that ends a real window. It assumes that by-products never return, so that an uphill cycle can run, that a dose of Si or B limits itself, and that just one layer of a compound film can react in a cycle, and mixes freely. It also assumes that H and a co-reactant's own species don't crowd the precursor's, though in DFT's layers they do. Many windows rest on that, so a note gives rev-vdW-DF2's value with shared crowding where it differs. Each cycle has its own list of steps, whose choice can change a carbon-bearing precursor's growth hundreds of times, and decide whether there is any. A full layer can jam, since a step's products need their whole size in it, which can give a false lack of growth. Growth can be very sensitive to those sizes: making one residue 7% smaller cut one cycle's a hundredfold, and giving fragments that differ only in H their own sizes, in place of one, moved some onsets by over 200 K, in several functionals alike. Growth counts as the film's where it's near its composition, the precursor doesn't go on depositing with its residues, and no one foreign solid stays favoured, with over one atom a nm² of its foreign elements on the face, through all the doses (in unlimited growth, the precursor's) of the last cycle, or of most of the last ones where they swing. One usually is after some dose, so a real film may be impure. Growth doesn't count as self-limited where a longer dose of the precursor, or of a co-reactant with Al or Zn, was found to raise the deposit steeply, to several layers. All four functionals put every checked deposition from a halide, a carbonyl or RuO4 too far uphill, by about half of its enthalpy's mean size, so a lack of growth, or etching, may be false even where they agree. This model missed our pass mark against published processes (70% of each outcome right, and temperatures within 50 K, better than guessing their median and 75% in order). So did an earlier version, whose cases guided its changes. It ran at its own doses, on flat faces, and is fitted to no case, but wasn't built blind to any. Growth counted, self-limited or not, at any temperature that the paper tried, unless one foreign solid stayed favoured. The figures are rev-vdW-DF2's. Its new cases are too few for a pass. Of 6 processes that grew the metal, it grew it in 3, but all of those are just old cases with one more dose. In 6 that grew an oxide or a nitride, it grew no metal, but nothing else either. For 7 precursors, its temperatures of decomposition were a mean 219 K from the published ones (42% of the absolute temperature; +162 K with its sign), or 120 K (23%; +40 K) if their carbon can become graphite, against 85 K for guessing their median. Many of the published ones are only upper bounds, and one is disputed. On the old cases, which are no test of the changes, it grew the metal in 19 of the 24 that did (RPBE in 4, and rev-vdW-DF2 in 2 if every adsorbate crowds every other), and wrongly in 3 of the 11 that didn't. It was off by 78 K (16%; +58 K) in 18 lowest reported temperatures of growth, against 47 K for guessing, and by 267 K (50%; +255 K) in 8 of decomposition, or 126 K (24%; +37 K) with graphite, against 86 K. Temperatures outside 50 to 650 °C count as those ends, and without graphite 9 of the 15 precursors didn't decompose below 650 °C. Most of the processes that grew the metal burn the ligands of Ru, Rh or Ir, and none confirms the model's growth from a chloride, or of a silicide or an aluminide. The model also missed our pass mark on published processes for Co, Cu, Ni, Pt, W and four nitrides, with no silicide or aluminide among them. They were listed beforehand, but the model was then changed after runs on closely related cycles, and a few weren't calculated. In rev-vdW-DF2 it grew the metal in 13 of 15 that did (7 if every adsorbate crowds every other, and 4 in RPBE), though two of those were only a Cu precursor's own decomposition. The count stayed at 13 until more of nitrogen's steps were added, which made it 14, but that came after these results had been seen, so the gain is no test. It grew the metal in just 2 of 12 more that had been set aside as poorer tests. It grew a conducting nitride in 2 of 10 that did, and only from 450 °C. Of 28 that gave an oxide, another nitride or nothing, it wrongly grew the conductor in 11 (4 with that crowding), and nothing in 14. With O₂ or O₃ as the only co-reactant, all 12 processes of Co, Cu, Ni and W really gave oxides, but it gave the metal in 7. It was off by a mean 122 K (23% of the absolute temperature; +89 K with its sign) in 11 lowest reported temperatures of growth, most of all on the nitrides, against 79 K for guessing their median. In 11 temperatures of decomposition, many only bounds and none on Cu or Ni, it was off by 264 K (51%; +264 K), or 135 K (26%; +84 K) with graphite, against 66 K. Those figures count as 650 °C the 2 that didn't grow below that, and the 7 that didn't decompose (1 with graphite)."], "members": [{"member": "Rh(100)", "note": "None up to 923 K in RPBE. With shared crowding, 623 K. At 300 °C rev-vdW-DF2 favours solid C after Rh(MeCp)(chd), by 0.67 eV an atom; and RhO2 after O3, by 0.44 eV an atom. The model keeps such atoms on top, for another dose to remove, so a real film may be less pure, or that solid. The precursor's carbon has no sink in the model's main runs, so any that stays shuts the face, and limits the growth by assumption. A lack of deposition by the precursor alone, or a window's upper end, is therefore no sign that it's stable. In the other limit, if its carbon can also become graphite with no barrier, which may be too easy, the precursor alone first goes on depositing at 275 °C in rev-vdW-DF2. Only bare C atoms and chains become graphite, so any other fragments can jam the face, and delay that by over 100 K. RhO2 leaves as fast as its vapour pressure in the model allows at 350 to 450 °C in RPBE. That rate is an upper bound, and the pressure can be several powers of ten off, so any etching, onset or end of growth there is unsure. At 225 °C in r²SCAN+rVV10 the cycles don't settle, but swing, and their mean is given. Such swings need the model's uniform layer, and may not be real. Up to 400 °C the film is etched as RhO2 in only some functionals (375 to 400 °C in RPBE), so that may be their error. At 375 °C that gas's vapour pressure is about 1e-17 Pa in rev-vdW-DF2, 1e-23 Pa in r²SCAN+rVV10, 1e-18 Pa in optB88-vdW and 1e-5 Pa in RPBE. Near or below the simulated amounts of O*, DFT's layers rebuild the face or react, so their saturation is unsure, and a real face may go on reacting.", "rev-vdW-DF2": 473.0, "r²SCAN+rVV10": 498.0, "optB88-vdW": 473.0}, {"member": "Rh(111)", "note": "None up to 923 K in RPBE. With shared crowding, 773 K. The cycles already deposit from 473 K in r²SCAN+rVV10 (solid Rh2O3) and 448 K in optB88-vdW (solid RhO2), and only the favouring of that solid keeps this from counting. How much of it would form wasn't calculated. At 300 °C rev-vdW-DF2 favours solid C after Rh(MeCp)(chd), by 0.78 eV an atom; and RhO2 after O3, by 1.18 eV an atom. The model keeps such atoms on top, for another dose to remove, so a real film may be less pure, or that solid. The precursor's carbon has no sink in the model's main runs, so any that stays shuts the face, and limits the growth by assumption. A lack of deposition by the precursor alone, or a window's upper end, is therefore no sign that it's stable. In the other limit, if its carbon can also become graphite with no barrier, which may be too easy, the precursor alone first goes on depositing at 375 °C in rev-vdW-DF2. Only bare C atoms and chains become graphite, so any other fragments can jam the face, and delay that by over 100 K. RhO2 leaves as fast as its vapour pressure in the model allows at 350 °C in RPBE. That rate is an upper bound, and the pressure can be several powers of ten off, so any etching, onset or end of growth there is unsure. At 175 °C in optB88-vdW the cycles don't settle, but swing, and their mean is given. Such swings need the model's uniform layer, and may not be real.", "rev-vdW-DF2": 448.0, "r²SCAN+rVV10": 498.0, "optB88-vdW": 473.0}, {"member": "Rh(211)", "note": "None up to 923 K in RPBE. With shared crowding, 648 K. The cycles already deposit from 423 K in optB88-vdW (solid C), and only the favouring of that solid keeps this from counting. How much of it would form wasn't calculated. At 275 °C rev-vdW-DF2 favours solid C after Rh(MeCp)(chd), by 0.32 eV an atom; and RhO2 after O3, by 1.03 eV an atom. The model keeps such atoms on top, for another dose to remove, so a real film may be less pure, or that solid. In the model all sites are alike, and each fragment and top has the best place that was found, so on this face every site can act as the step's edge, and the terraces have no paths of their own. As the precursor lands, a ligand already lets go of much of its hold on the metal, so its binding includes that, and its first barriers aren't those of the whole molecule. Whether a search finds such a form is partly chance, and can make similar precursors' binding differ by over 2 eV. The precursor's carbon has no sink in the model's main runs, so any that stays shuts the face, and limits the growth by assumption. A lack of deposition by the precursor alone, or a window's upper end, is therefore no sign that it's stable. In the other limit, if its carbon can also become graphite with no barrier, which may be too easy, the precursor alone first goes on depositing at 100 °C in rev-vdW-DF2. Only bare C atoms and chains become graphite, so any other fragments can jam the face, and delay that by over 100 K. RhO2 leaves as fast as its vapour pressure in the model allows at 375 to 650 °C in RPBE. That rate is an upper bound, and the pressure can be several powers of ten off, so any etching, onset or end of growth there is unsure. Growth counts as self-limited at 275 to 300 and 375 to 550 °C in optB88-vdW, though it's unlimited at a lower temperature. Only thresholds tell the two apart, so it may still rise in step with the dose. Growth counts as self-limited at 375 to 450 °C in rev-vdW-DF2, but may not be saturated, since at up to 100 K less the deposit rises steeply with a longer dose. At 250 °C in RPBE the cycles don't settle, but swing, and their mean is given. Such swings need the model's uniform layer, and may not be real. Up to 400 °C the film is etched as RhO2 in only some functionals (375 to 400 °C in RPBE), so that may be their error. At 375 °C that gas's vapour pressure is about 1e-17 Pa in rev-vdW-DF2, 1e-23 Pa in r²SCAN+rVV10, 1e-18 Pa in optB88-vdW and 1e-5 Pa in RPBE. In rev-vdW-DF2 at 50 to 250 and 325 to 650 °C the cycles leave over 1.5 units of adsorbed oxide on each nm². It's crowded by its footprint, a rough rule on which the growth can depend strongly. Near or below the simulated amounts of O*, DFT's layers rebuild the face or react, so their saturation is unsure, and a real face may go on reacting.", "rev-vdW-DF2": 423.0, "r²SCAN+rVV10": 473.0, "optB88-vdW": 548.0}], "agreement": {"margin": 25.0, "all methods": {"on_each_member's_sign": {"agree": 3, "disagree": 0}, "on_each_pair's_order": {"agree": 0, "disagree": 1, "too_close_to_tell": 2}}, "r²SCAN+rVV10 against rev-vdW-DF2": {"on_each_member's_sign": {"agree": 3, "disagree": 0}, "on_each_pair's_order": {"agree": 0, "disagree": 0, "too_close_to_tell": 3}, "mean_difference": 41.7, "mean_absolute_difference_as_percent_of_the_mean_size": 9.3, "mean_absolute_difference_in_changes_between_members_as_percent_of_their_mean_size": 50.0}, "optB88-vdW against rev-vdW-DF2": {"on_each_member's_sign": {"agree": 3, "disagree": 0}, "on_each_pair's_order": {"agree": 0, "disagree": 1, "too_close_to_tell": 2}, "mean_difference": 50.0, "mean_absolute_difference_as_percent_of_the_mean_size": 11.2, "mean_absolute_difference_in_changes_between_members_as_percent_of_their_mean_size": 250.0}}}, {"quantity": "the lowest temperature at which the precursor by itself goes on depositing its metal, or a carbide, nitride, oxide or phosphide of it, in K", "methods_and_checks": ["Our own mean-field simulations of thermal ALD on one face of the film, every 25 °C from 50 to 650 °C, with rate constants from plane-wave DFT: rev-vdW-DF2's structures and vibrations, and each functional's single points. Doses are 10 Pa of the precursor for 2 s and 100 Pa of each co-reactant for 10 s. optB88-vdW is close kin to rev-vdW-DF2, and RPBE has no dispersion, which can give a molecule a false barrier to landing. The model has only the film's own surface and buries free carbon only where a quantity says so, so it can miss the decomposition that ends a real window. It assumes that by-products never return, so that an uphill cycle can run, that a dose of Si or B limits itself, and that just one layer of a compound film can react in a cycle, and mixes freely. It also assumes that H and a co-reactant's own species don't crowd the precursor's, though in DFT's layers they do. Many windows rest on that, so a note gives rev-vdW-DF2's value with shared crowding where it differs. Each cycle has its own list of steps, whose choice can change a carbon-bearing precursor's growth hundreds of times, and decide whether there is any. A full layer can jam, since a step's products need their whole size in it, which can give a false lack of growth. Growth can be very sensitive to those sizes: making one residue 7% smaller cut one cycle's a hundredfold, and giving fragments that differ only in H their own sizes, in place of one, moved some onsets by over 200 K, in several functionals alike. Growth counts as the film's where it's near its composition, the precursor doesn't go on depositing with its residues, and no one foreign solid stays favoured, with over one atom a nm² of its foreign elements on the face, through all the doses (in unlimited growth, the precursor's) of the last cycle, or of most of the last ones where they swing. One usually is after some dose, so a real film may be impure. Growth doesn't count as self-limited where a longer dose of the precursor, or of a co-reactant with Al or Zn, was found to raise the deposit steeply, to several layers. All four functionals put every checked deposition from a halide, a carbonyl or RuO4 too far uphill, by about half of its enthalpy's mean size, so a lack of growth, or etching, may be false even where they agree. This model missed our pass mark against published processes (70% of each outcome right, and temperatures within 50 K, better than guessing their median and 75% in order). So did an earlier version, whose cases guided its changes. It ran at its own doses, on flat faces, and is fitted to no case, but wasn't built blind to any. Growth counted, self-limited or not, at any temperature that the paper tried, unless one foreign solid stayed favoured. The figures are rev-vdW-DF2's. Its new cases are too few for a pass. Of 6 processes that grew the metal, it grew it in 3, but all of those are just old cases with one more dose. In 6 that grew an oxide or a nitride, it grew no metal, but nothing else either. For 7 precursors, its temperatures of decomposition were a mean 219 K from the published ones (42% of the absolute temperature; +162 K with its sign), or 120 K (23%; +40 K) if their carbon can become graphite, against 85 K for guessing their median. Many of the published ones are only upper bounds, and one is disputed. On the old cases, which are no test of the changes, it grew the metal in 19 of the 24 that did (RPBE in 4, and rev-vdW-DF2 in 2 if every adsorbate crowds every other), and wrongly in 3 of the 11 that didn't. It was off by 78 K (16%; +58 K) in 18 lowest reported temperatures of growth, against 47 K for guessing, and by 267 K (50%; +255 K) in 8 of decomposition, or 126 K (24%; +37 K) with graphite, against 86 K. Temperatures outside 50 to 650 °C count as those ends, and without graphite 9 of the 15 precursors didn't decompose below 650 °C. Most of the processes that grew the metal burn the ligands of Ru, Rh or Ir, and none confirms the model's growth from a chloride, or of a silicide or an aluminide. The model also missed our pass mark on published processes for Co, Cu, Ni, Pt, W and four nitrides, with no silicide or aluminide among them. They were listed beforehand, but the model was then changed after runs on closely related cycles, and a few weren't calculated. In rev-vdW-DF2 it grew the metal in 13 of 15 that did (7 if every adsorbate crowds every other, and 4 in RPBE), though two of those were only a Cu precursor's own decomposition. The count stayed at 13 until more of nitrogen's steps were added, which made it 14, but that came after these results had been seen, so the gain is no test. It grew the metal in just 2 of 12 more that had been set aside as poorer tests. It grew a conducting nitride in 2 of 10 that did, and only from 450 °C. Of 28 that gave an oxide, another nitride or nothing, it wrongly grew the conductor in 11 (4 with that crowding), and nothing in 14. With O₂ or O₃ as the only co-reactant, all 12 processes of Co, Cu, Ni and W really gave oxides, but it gave the metal in 7. It was off by a mean 122 K (23% of the absolute temperature; +89 K with its sign) in 11 lowest reported temperatures of growth, most of all on the nitrides, against 79 K for guessing their median. In 11 temperatures of decomposition, many only bounds and none on Cu or Ni, it was off by 264 K (51%; +264 K), or 135 K (26%; +84 K) with graphite, against 66 K. Those figures count as 650 °C the 2 that didn't grow below that, and the 7 that didn't decompose (1 with graphite)."], "members": [{"member": "Rh(100)", "note": "No temperature can be given in rev-vdW-DF2, r²SCAN+rVV10, optB88-vdW and RPBE. The precursor's carbon has no sink in the model's main runs, so any that stays shuts the face, and limits the growth by assumption. A lack of deposition by the precursor alone, or a window's upper end, is therefore no sign that it's stable. In the other limit, if its carbon can also become graphite with no barrier, which may be too easy, the precursor alone first goes on depositing at 275 °C in rev-vdW-DF2. Only bare C atoms and chains become graphite, so any other fragments can jam the face, and delay that by over 100 K."}, {"member": "Rh(111)", "note": "No temperature can be given in rev-vdW-DF2, r²SCAN+rVV10 and RPBE. The precursor's carbon has no sink in the model's main runs, so any that stays shuts the face, and limits the growth by assumption. A lack of deposition by the precursor alone, or a window's upper end, is therefore no sign that it's stable. In the other limit, if its carbon can also become graphite with no barrier, which may be too easy, the precursor alone first goes on depositing at 375 °C in rev-vdW-DF2. Only bare C atoms and chains become graphite, so any other fragments can jam the face, and delay that by over 100 K.", "optB88-vdW": 848.0}, {"member": "Rh(211)", "note": "No temperature can be given in r²SCAN+rVV10 and RPBE. Perhaps lower in optB88-vdW. With shared crowding, 323 K. In the model all sites are alike, and each fragment and top has the best place that was found, so on this face every site can act as the step's edge, and the terraces have no paths of their own. As the precursor lands, a ligand already lets go of much of its hold on the metal, so its binding includes that, and its first barriers aren't those of the whole molecule. Whether a search finds such a form is partly chance, and can make similar precursors' binding differ by over 2 eV. The precursor's carbon has no sink in the model's main runs, so any that stays shuts the face, and limits the growth by assumption. A lack of deposition by the precursor alone, or a window's upper end, is therefore no sign that it's stable. In the other limit, if its carbon can also become graphite with no barrier, which may be too easy, the precursor alone first goes on depositing at 100 °C in rev-vdW-DF2. Only bare C atoms and chains become graphite, so any other fragments can jam the face, and delay that by over 100 K.", "rev-vdW-DF2": 448.0, "optB88-vdW": 323.0}]}, {"quantity": "the lowest temperature at which one dose of the precursor by itself leaves a C atom a nm² in broken ligands, in K", "methods_and_checks": ["Our own mean-field simulations of thermal ALD on one face of the film, every 25 °C from 50 to 650 °C, with rate constants from plane-wave DFT: rev-vdW-DF2's structures and vibrations, and each functional's single points. Doses are 10 Pa of the precursor for 2 s and 100 Pa of each co-reactant for 10 s. optB88-vdW is close kin to rev-vdW-DF2, and RPBE has no dispersion, which can give a molecule a false barrier to landing. The model has only the film's own surface and buries free carbon only where a quantity says so, so it can miss the decomposition that ends a real window. It assumes that by-products never return, so that an uphill cycle can run, that a dose of Si or B limits itself, and that just one layer of a compound film can react in a cycle, and mixes freely. It also assumes that H and a co-reactant's own species don't crowd the precursor's, though in DFT's layers they do. Many windows rest on that, so a note gives rev-vdW-DF2's value with shared crowding where it differs. Each cycle has its own list of steps, whose choice can change a carbon-bearing precursor's growth hundreds of times, and decide whether there is any. A full layer can jam, since a step's products need their whole size in it, which can give a false lack of growth. Growth can be very sensitive to those sizes: making one residue 7% smaller cut one cycle's a hundredfold, and giving fragments that differ only in H their own sizes, in place of one, moved some onsets by over 200 K, in several functionals alike. Growth counts as the film's where it's near its composition, the precursor doesn't go on depositing with its residues, and no one foreign solid stays favoured, with over one atom a nm² of its foreign elements on the face, through all the doses (in unlimited growth, the precursor's) of the last cycle, or of most of the last ones where they swing. One usually is after some dose, so a real film may be impure. Growth doesn't count as self-limited where a longer dose of the precursor, or of a co-reactant with Al or Zn, was found to raise the deposit steeply, to several layers. All four functionals put every checked deposition from a halide, a carbonyl or RuO4 too far uphill, by about half of its enthalpy's mean size, so a lack of growth, or etching, may be false even where they agree. This model missed our pass mark against published processes (70% of each outcome right, and temperatures within 50 K, better than guessing their median and 75% in order). So did an earlier version, whose cases guided its changes. It ran at its own doses, on flat faces, and is fitted to no case, but wasn't built blind to any. Growth counted, self-limited or not, at any temperature that the paper tried, unless one foreign solid stayed favoured. The figures are rev-vdW-DF2's. Its new cases are too few for a pass. Of 6 processes that grew the metal, it grew it in 3, but all of those are just old cases with one more dose. In 6 that grew an oxide or a nitride, it grew no metal, but nothing else either. For 7 precursors, its temperatures of decomposition were a mean 219 K from the published ones (42% of the absolute temperature; +162 K with its sign), or 120 K (23%; +40 K) if their carbon can become graphite, against 85 K for guessing their median. Many of the published ones are only upper bounds, and one is disputed. On the old cases, which are no test of the changes, it grew the metal in 19 of the 24 that did (RPBE in 4, and rev-vdW-DF2 in 2 if every adsorbate crowds every other), and wrongly in 3 of the 11 that didn't. It was off by 78 K (16%; +58 K) in 18 lowest reported temperatures of growth, against 47 K for guessing, and by 267 K (50%; +255 K) in 8 of decomposition, or 126 K (24%; +37 K) with graphite, against 86 K. Temperatures outside 50 to 650 °C count as those ends, and without graphite 9 of the 15 precursors didn't decompose below 650 °C. Most of the processes that grew the metal burn the ligands of Ru, Rh or Ir, and none confirms the model's growth from a chloride, or of a silicide or an aluminide. The model also missed our pass mark on published processes for Co, Cu, Ni, Pt, W and four nitrides, with no silicide or aluminide among them. They were listed beforehand, but the model was then changed after runs on closely related cycles, and a few weren't calculated. In rev-vdW-DF2 it grew the metal in 13 of 15 that did (7 if every adsorbate crowds every other, and 4 in RPBE), though two of those were only a Cu precursor's own decomposition. The count stayed at 13 until more of nitrogen's steps were added, which made it 14, but that came after these results had been seen, so the gain is no test. It grew the metal in just 2 of 12 more that had been set aside as poorer tests. It grew a conducting nitride in 2 of 10 that did, and only from 450 °C. Of 28 that gave an oxide, another nitride or nothing, it wrongly grew the conductor in 11 (4 with that crowding), and nothing in 14. With O₂ or O₃ as the only co-reactant, all 12 processes of Co, Cu, Ni and W really gave oxides, but it gave the metal in 7. It was off by a mean 122 K (23% of the absolute temperature; +89 K with its sign) in 11 lowest reported temperatures of growth, most of all on the nitrides, against 79 K for guessing their median. In 11 temperatures of decomposition, many only bounds and none on Cu or Ni, it was off by 264 K (51%; +264 K), or 135 K (26%; +84 K) with graphite, against 66 K. Those figures count as 650 °C the 2 that didn't grow below that, and the 7 that didn't decompose (1 with graphite)."], "members": [{"member": "Rh(100)", "note": "None up to 923 K in RPBE. Perhaps lower in rev-vdW-DF2, r²SCAN+rVV10 and optB88-vdW. The precursor's carbon has no sink in the model's main runs, so any that stays shuts the face, and limits the growth by assumption. A lack of deposition by the precursor alone, or a window's upper end, is therefore no sign that it's stable. In the other limit, if its carbon can also become graphite with no barrier, which may be too easy, the precursor alone first goes on depositing at 275 °C in rev-vdW-DF2. Only bare C atoms and chains become graphite, so any other fragments can jam the face, and delay that by over 100 K.", "rev-vdW-DF2": 323.0, "r²SCAN+rVV10": 323.0, "optB88-vdW": 323.0}, {"member": "Rh(111)", "note": "None up to 923 K in RPBE. Perhaps lower in rev-vdW-DF2, r²SCAN+rVV10 and optB88-vdW. The precursor's carbon has no sink in the model's main runs, so any that stays shuts the face, and limits the growth by assumption. A lack of deposition by the precursor alone, or a window's upper end, is therefore no sign that it's stable. In the other limit, if its carbon can also become graphite with no barrier, which may be too easy, the precursor alone first goes on depositing at 375 °C in rev-vdW-DF2. Only bare C atoms and chains become graphite, so any other fragments can jam the face, and delay that by over 100 K.", "rev-vdW-DF2": 323.0, "r²SCAN+rVV10": 323.0, "optB88-vdW": 323.0}, {"member": "Rh(211)", "note": "Perhaps lower in rev-vdW-DF2, r²SCAN+rVV10, optB88-vdW and RPBE. In the model all sites are alike, and each fragment and top has the best place that was found, so on this face every site can act as the step's edge, and the terraces have no paths of their own. As the precursor lands, a ligand already lets go of much of its hold on the metal, so its binding includes that, and its first barriers aren't those of the whole molecule. Whether a search finds such a form is partly chance, and can make similar precursors' binding differ by over 2 eV. The precursor's carbon has no sink in the model's main runs, so any that stays shuts the face, and limits the growth by assumption. A lack of deposition by the precursor alone, or a window's upper end, is therefore no sign that it's stable. In the other limit, if its carbon can also become graphite with no barrier, which may be too easy, the precursor alone first goes on depositing at 100 °C in rev-vdW-DF2. Only bare C atoms and chains become graphite, so any other fragments can jam the face, and delay that by over 100 K.", "rev-vdW-DF2": 323.0, "r²SCAN+rVV10": 323.0, "optB88-vdW": 323.0, "RPBE": 323.0}], "agreement": {"margin": 25.0, "all methods but RPBE": {"on_each_member's_sign": {"agree": 3, "disagree": 0}, "on_each_pair's_order": {"agree": 0, "disagree": 0, "too_close_to_tell": 3}}, "all methods": {"on_each_member's_sign": {"agree": 3, "disagree": 0}, "on_each_pair's_order": {"agree": 0, "disagree": 0, "too_close_to_tell": 3}}, "r²SCAN+rVV10 against rev-vdW-DF2": {"on_each_member's_sign": {"agree": 3, "disagree": 0}, "on_each_pair's_order": {"agree": 0, "disagree": 0, "too_close_to_tell": 3}, "mean_difference": 0.0, "mean_absolute_difference_as_percent_of_the_mean_size": 0.0, "mean_absolute_difference_in_changes_between_members_as_percent_of_their_mean_size": null}, "optB88-vdW against rev-vdW-DF2": {"on_each_member's_sign": {"agree": 3, "disagree": 0}, "on_each_pair's_order": {"agree": 0, "disagree": 0, "too_close_to_tell": 3}, "mean_difference": 0.0, "mean_absolute_difference_as_percent_of_the_mean_size": 0.0, "mean_absolute_difference_in_changes_between_members_as_percent_of_their_mean_size": null}}}, {"quantity": "the lowest temperature at which the precursor by itself goes on depositing if its carbon can also become graphite with no barrier, in K", "methods_and_checks": ["Our own mean-field simulations of thermal ALD on one face of the film, every 25 °C from 50 to 650 °C, with rate constants from plane-wave DFT: rev-vdW-DF2's structures and vibrations, and each functional's single points. Doses are 10 Pa of the precursor for 2 s and 100 Pa of each co-reactant for 10 s. optB88-vdW is close kin to rev-vdW-DF2, and RPBE has no dispersion, which can give a molecule a false barrier to landing. The model has only the film's own surface and buries free carbon only where a quantity says so, so it can miss the decomposition that ends a real window. It assumes that by-products never return, so that an uphill cycle can run, that a dose of Si or B limits itself, and that just one layer of a compound film can react in a cycle, and mixes freely. It also assumes that H and a co-reactant's own species don't crowd the precursor's, though in DFT's layers they do. Many windows rest on that, so a note gives rev-vdW-DF2's value with shared crowding where it differs. Each cycle has its own list of steps, whose choice can change a carbon-bearing precursor's growth hundreds of times, and decide whether there is any. A full layer can jam, since a step's products need their whole size in it, which can give a false lack of growth. Growth can be very sensitive to those sizes: making one residue 7% smaller cut one cycle's a hundredfold, and giving fragments that differ only in H their own sizes, in place of one, moved some onsets by over 200 K, in several functionals alike. Growth counts as the film's where it's near its composition, the precursor doesn't go on depositing with its residues, and no one foreign solid stays favoured, with over one atom a nm² of its foreign elements on the face, through all the doses (in unlimited growth, the precursor's) of the last cycle, or of most of the last ones where they swing. One usually is after some dose, so a real film may be impure. Growth doesn't count as self-limited where a longer dose of the precursor, or of a co-reactant with Al or Zn, was found to raise the deposit steeply, to several layers. All four functionals put every checked deposition from a halide, a carbonyl or RuO4 too far uphill, by about half of its enthalpy's mean size, so a lack of growth, or etching, may be false even where they agree. This model missed our pass mark against published processes (70% of each outcome right, and temperatures within 50 K, better than guessing their median and 75% in order). So did an earlier version, whose cases guided its changes. It ran at its own doses, on flat faces, and is fitted to no case, but wasn't built blind to any. Growth counted, self-limited or not, at any temperature that the paper tried, unless one foreign solid stayed favoured. The figures are rev-vdW-DF2's. Its new cases are too few for a pass. Of 6 processes that grew the metal, it grew it in 3, but all of those are just old cases with one more dose. In 6 that grew an oxide or a nitride, it grew no metal, but nothing else either. For 7 precursors, its temperatures of decomposition were a mean 219 K from the published ones (42% of the absolute temperature; +162 K with its sign), or 120 K (23%; +40 K) if their carbon can become graphite, against 85 K for guessing their median. Many of the published ones are only upper bounds, and one is disputed. On the old cases, which are no test of the changes, it grew the metal in 19 of the 24 that did (RPBE in 4, and rev-vdW-DF2 in 2 if every adsorbate crowds every other), and wrongly in 3 of the 11 that didn't. It was off by 78 K (16%; +58 K) in 18 lowest reported temperatures of growth, against 47 K for guessing, and by 267 K (50%; +255 K) in 8 of decomposition, or 126 K (24%; +37 K) with graphite, against 86 K. Temperatures outside 50 to 650 °C count as those ends, and without graphite 9 of the 15 precursors didn't decompose below 650 °C. Most of the processes that grew the metal burn the ligands of Ru, Rh or Ir, and none confirms the model's growth from a chloride, or of a silicide or an aluminide. The model also missed our pass mark on published processes for Co, Cu, Ni, Pt, W and four nitrides, with no silicide or aluminide among them. They were listed beforehand, but the model was then changed after runs on closely related cycles, and a few weren't calculated. In rev-vdW-DF2 it grew the metal in 13 of 15 that did (7 if every adsorbate crowds every other, and 4 in RPBE), though two of those were only a Cu precursor's own decomposition. The count stayed at 13 until more of nitrogen's steps were added, which made it 14, but that came after these results had been seen, so the gain is no test. It grew the metal in just 2 of 12 more that had been set aside as poorer tests. It grew a conducting nitride in 2 of 10 that did, and only from 450 °C. Of 28 that gave an oxide, another nitride or nothing, it wrongly grew the conductor in 11 (4 with that crowding), and nothing in 14. With O₂ or O₃ as the only co-reactant, all 12 processes of Co, Cu, Ni and W really gave oxides, but it gave the metal in 7. It was off by a mean 122 K (23% of the absolute temperature; +89 K with its sign) in 11 lowest reported temperatures of growth, most of all on the nitrides, against 79 K for guessing their median. In 11 temperatures of decomposition, many only bounds and none on Cu or Ni, it was off by 264 K (51%; +264 K), or 135 K (26%; +84 K) with graphite, against 66 K. Those figures count as 650 °C the 2 that didn't grow below that, and the 7 that didn't decompose (1 with graphite)."], "members": [{"member": "Rh(100)", "note": "No temperature can be given in RPBE. The precursor's carbon has no sink in the model's main runs, so any that stays shuts the face, and limits the growth by assumption. A lack of deposition by the precursor alone, or a window's upper end, is therefore no sign that it's stable. In the other limit, if its carbon can also become graphite with no barrier, which may be too easy, the precursor alone first goes on depositing at 275 °C in rev-vdW-DF2. Only bare C atoms and chains become graphite, so any other fragments can jam the face, and delay that by over 100 K.", "rev-vdW-DF2": 548.0, "r²SCAN+rVV10": 573.0, "optB88-vdW": 548.0}, {"member": "Rh(111)", "note": "No temperature can be given in RPBE. The precursor's carbon has no sink in the model's main runs, so any that stays shuts the face, and limits the growth by assumption. A lack of deposition by the precursor alone, or a window's upper end, is therefore no sign that it's stable. In the other limit, if its carbon can also become graphite with no barrier, which may be too easy, the precursor alone first goes on depositing at 375 °C in rev-vdW-DF2. Only bare C atoms and chains become graphite, so any other fragments can jam the face, and delay that by over 100 K.", "rev-vdW-DF2": 648.0, "r²SCAN+rVV10": 673.0, "optB88-vdW": 648.0}, {"member": "Rh(211)", "note": "No temperature can be given in RPBE. Perhaps lower in optB88-vdW. With shared crowding, 323 K. In the model all sites are alike, and each fragment and top has the best place that was found, so on this face every site can act as the step's edge, and the terraces have no paths of their own. As the precursor lands, a ligand already lets go of much of its hold on the metal, so its binding includes that, and its first barriers aren't those of the whole molecule. Whether a search finds such a form is partly chance, and can make similar precursors' binding differ by over 2 eV. The precursor's carbon has no sink in the model's main runs, so any that stays shuts the face, and limits the growth by assumption. A lack of deposition by the precursor alone, or a window's upper end, is therefore no sign that it's stable. In the other limit, if its carbon can also become graphite with no barrier, which may be too easy, the precursor alone first goes on depositing at 100 °C in rev-vdW-DF2. Only bare C atoms and chains become graphite, so any other fragments can jam the face, and delay that by over 100 K.", "rev-vdW-DF2": 373.0, "r²SCAN+rVV10": 548.0, "optB88-vdW": 323.0}], "agreement": {"margin": 25.0, "all methods": {"on_each_member's_sign": {"agree": 3, "disagree": 0}, "on_each_pair's_order": {"agree": 2, "disagree": 0, "too_close_to_tell": 1}}, "r²SCAN+rVV10 against rev-vdW-DF2": {"on_each_member's_sign": {"agree": 3, "disagree": 0}, "on_each_pair's_order": {"agree": 2, "disagree": 0, "too_close_to_tell": 1}, "mean_difference": 75.0, "mean_absolute_difference_as_percent_of_the_mean_size": 14.3, "mean_absolute_difference_in_changes_between_members_as_percent_of_their_mean_size": 54.5}, "optB88-vdW against rev-vdW-DF2": {"on_each_member's_sign": {"agree": 3, "disagree": 0}, "on_each_pair's_order": {"agree": 3, "disagree": 0}, "mean_difference": -16.7, "mean_absolute_difference_as_percent_of_the_mean_size": 3.2, "mean_absolute_difference_in_changes_between_members_as_percent_of_their_mean_size": 18.2}}}, {"quantity": "the width of the film's window of self-limited growth up to 400 °C, in K (25 for each temperature in it)", "methods_and_checks": ["Our own mean-field simulations of thermal ALD on one face of the film, every 25 °C from 50 to 650 °C, with rate constants from plane-wave DFT: rev-vdW-DF2's structures and vibrations, and each functional's single points. Doses are 10 Pa of the precursor for 2 s and 100 Pa of each co-reactant for 10 s. optB88-vdW is close kin to rev-vdW-DF2, and RPBE has no dispersion, which can give a molecule a false barrier to landing. The model has only the film's own surface and buries free carbon only where a quantity says so, so it can miss the decomposition that ends a real window. It assumes that by-products never return, so that an uphill cycle can run, that a dose of Si or B limits itself, and that just one layer of a compound film can react in a cycle, and mixes freely. It also assumes that H and a co-reactant's own species don't crowd the precursor's, though in DFT's layers they do. Many windows rest on that, so a note gives rev-vdW-DF2's value with shared crowding where it differs. Each cycle has its own list of steps, whose choice can change a carbon-bearing precursor's growth hundreds of times, and decide whether there is any. A full layer can jam, since a step's products need their whole size in it, which can give a false lack of growth. Growth can be very sensitive to those sizes: making one residue 7% smaller cut one cycle's a hundredfold, and giving fragments that differ only in H their own sizes, in place of one, moved some onsets by over 200 K, in several functionals alike. Growth counts as the film's where it's near its composition, the precursor doesn't go on depositing with its residues, and no one foreign solid stays favoured, with over one atom a nm² of its foreign elements on the face, through all the doses (in unlimited growth, the precursor's) of the last cycle, or of most of the last ones where they swing. One usually is after some dose, so a real film may be impure. Growth doesn't count as self-limited where a longer dose of the precursor, or of a co-reactant with Al or Zn, was found to raise the deposit steeply, to several layers. All four functionals put every checked deposition from a halide, a carbonyl or RuO4 too far uphill, by about half of its enthalpy's mean size, so a lack of growth, or etching, may be false even where they agree. This model missed our pass mark against published processes (70% of each outcome right, and temperatures within 50 K, better than guessing their median and 75% in order). So did an earlier version, whose cases guided its changes. It ran at its own doses, on flat faces, and is fitted to no case, but wasn't built blind to any. Growth counted, self-limited or not, at any temperature that the paper tried, unless one foreign solid stayed favoured. The figures are rev-vdW-DF2's. Its new cases are too few for a pass. Of 6 processes that grew the metal, it grew it in 3, but all of those are just old cases with one more dose. In 6 that grew an oxide or a nitride, it grew no metal, but nothing else either. For 7 precursors, its temperatures of decomposition were a mean 219 K from the published ones (42% of the absolute temperature; +162 K with its sign), or 120 K (23%; +40 K) if their carbon can become graphite, against 85 K for guessing their median. Many of the published ones are only upper bounds, and one is disputed. On the old cases, which are no test of the changes, it grew the metal in 19 of the 24 that did (RPBE in 4, and rev-vdW-DF2 in 2 if every adsorbate crowds every other), and wrongly in 3 of the 11 that didn't. It was off by 78 K (16%; +58 K) in 18 lowest reported temperatures of growth, against 47 K for guessing, and by 267 K (50%; +255 K) in 8 of decomposition, or 126 K (24%; +37 K) with graphite, against 86 K. Temperatures outside 50 to 650 °C count as those ends, and without graphite 9 of the 15 precursors didn't decompose below 650 °C. Most of the processes that grew the metal burn the ligands of Ru, Rh or Ir, and none confirms the model's growth from a chloride, or of a silicide or an aluminide. The model also missed our pass mark on published processes for Co, Cu, Ni, Pt, W and four nitrides, with no silicide or aluminide among them. They were listed beforehand, but the model was then changed after runs on closely related cycles, and a few weren't calculated. In rev-vdW-DF2 it grew the metal in 13 of 15 that did (7 if every adsorbate crowds every other, and 4 in RPBE), though two of those were only a Cu precursor's own decomposition. The count stayed at 13 until more of nitrogen's steps were added, which made it 14, but that came after these results had been seen, so the gain is no test. It grew the metal in just 2 of 12 more that had been set aside as poorer tests. It grew a conducting nitride in 2 of 10 that did, and only from 450 °C. Of 28 that gave an oxide, another nitride or nothing, it wrongly grew the conductor in 11 (4 with that crowding), and nothing in 14. With O₂ or O₃ as the only co-reactant, all 12 processes of Co, Cu, Ni and W really gave oxides, but it gave the metal in 7. It was off by a mean 122 K (23% of the absolute temperature; +89 K with its sign) in 11 lowest reported temperatures of growth, most of all on the nitrides, against 79 K for guessing their median. In 11 temperatures of decomposition, many only bounds and none on Cu or Ni, it was off by 264 K (51%; +264 K), or 135 K (26%; +84 K) with graphite, against 66 K. Those figures count as 650 °C the 2 that didn't grow below that, and the 7 that didn't decompose (1 with graphite)."], "members": [{"member": "Rh(100)", "note": "With shared crowding, 75 K. The precursor's own deposition leaves 100 K of rev-vdW-DF2's window if its carbon can also become graphite with no barrier. At 300 °C rev-vdW-DF2 favours solid C after Rh(MeCp)(chd), by 0.67 eV an atom; and RhO2 after O3, by 0.44 eV an atom. The model keeps such atoms on top, for another dose to remove, so a real film may be less pure, or that solid. The precursor's carbon has no sink in the model's main runs, so any that stays shuts the face, and limits the growth by assumption. A lack of deposition by the precursor alone, or a window's upper end, is therefore no sign that it's stable. In the other limit, if its carbon can also become graphite with no barrier, which may be too easy, the precursor alone first goes on depositing at 275 °C in rev-vdW-DF2. Only bare C atoms and chains become graphite, so any other fragments can jam the face, and delay that by over 100 K. RhO2 leaves as fast as its vapour pressure in the model allows at 350 to 450 °C in RPBE. That rate is an upper bound, and the pressure can be several powers of ten off, so any etching, onset or end of growth there is unsure. At 225 °C in r²SCAN+rVV10 the cycles don't settle, but swing, and their mean is given. Such swings need the model's uniform layer, and may not be real. Up to 400 °C the film is etched as RhO2 in only some functionals (375 to 400 °C in RPBE), so that may be their error. At 375 °C that gas's vapour pressure is about 1e-17 Pa in rev-vdW-DF2, 1e-23 Pa in r²SCAN+rVV10, 1e-18 Pa in optB88-vdW and 1e-5 Pa in RPBE. Near or below the simulated amounts of O*, DFT's layers rebuild the face or react, so their saturation is unsure, and a real face may go on reacting.", "rev-vdW-DF2": 225.0, "r²SCAN+rVV10": 200.0, "optB88-vdW": 225.0, "RPBE": 0.0}, {"member": "Rh(111)", "note": "With shared crowding, 0 K. The precursor's own deposition leaves 200 K of rev-vdW-DF2's window if its carbon can also become graphite with no barrier. At 300 °C rev-vdW-DF2 favours solid C after Rh(MeCp)(chd), by 0.78 eV an atom; and RhO2 after O3, by 1.18 eV an atom. The model keeps such atoms on top, for another dose to remove, so a real film may be less pure, or that solid. The precursor's carbon has no sink in the model's main runs, so any that stays shuts the face, and limits the growth by assumption. A lack of deposition by the precursor alone, or a window's upper end, is therefore no sign that it's stable. In the other limit, if its carbon can also become graphite with no barrier, which may be too easy, the precursor alone first goes on depositing at 375 °C in rev-vdW-DF2. Only bare C atoms and chains become graphite, so any other fragments can jam the face, and delay that by over 100 K. RhO2 leaves as fast as its vapour pressure in the model allows at 350 °C in RPBE. That rate is an upper bound, and the pressure can be several powers of ten off, so any etching, onset or end of growth there is unsure. At 175 °C in optB88-vdW the cycles don't settle, but swing, and their mean is given. Such swings need the model's uniform layer, and may not be real.", "rev-vdW-DF2": 250.0, "r²SCAN+rVV10": 200.0, "optB88-vdW": 225.0, "RPBE": 0.0}, {"member": "Rh(211)", "note": "With shared crowding, 0 K. The precursor's own deposition leaves 100 K of rev-vdW-DF2's window if its carbon can also become graphite with no barrier. At 275 °C rev-vdW-DF2 favours solid C after Rh(MeCp)(chd), by 0.32 eV an atom; and RhO2 after O3, by 1.03 eV an atom. The model keeps such atoms on top, for another dose to remove, so a real film may be less pure, or that solid. In the model all sites are alike, and each fragment and top has the best place that was found, so on this face every site can act as the step's edge, and the terraces have no paths of their own. As the precursor lands, a ligand already lets go of much of its hold on the metal, so its binding includes that, and its first barriers aren't those of the whole molecule. Whether a search finds such a form is partly chance, and can make similar precursors' binding differ by over 2 eV. The precursor's carbon has no sink in the model's main runs, so any that stays shuts the face, and limits the growth by assumption. A lack of deposition by the precursor alone, or a window's upper end, is therefore no sign that it's stable. In the other limit, if its carbon can also become graphite with no barrier, which may be too easy, the precursor alone first goes on depositing at 100 °C in rev-vdW-DF2. Only bare C atoms and chains become graphite, so any other fragments can jam the face, and delay that by over 100 K. RhO2 leaves as fast as its vapour pressure in the model allows at 375 to 650 °C in RPBE. That rate is an upper bound, and the pressure can be several powers of ten off, so any etching, onset or end of growth there is unsure. Growth counts as self-limited at 275 to 300 and 375 to 550 °C in optB88-vdW, though it's unlimited at a lower temperature. Only thresholds tell the two apart, so it may still rise in step with the dose. Growth counts as self-limited at 375 to 450 °C in rev-vdW-DF2, but may not be saturated, since at up to 100 K less the deposit rises steeply with a longer dose. At 250 °C in RPBE the cycles don't settle, but swing, and their mean is given. Such swings need the model's uniform layer, and may not be real. Up to 400 °C the film is etched as RhO2 in only some functionals (375 to 400 °C in RPBE), so that may be their error. At 375 °C that gas's vapour pressure is about 1e-17 Pa in rev-vdW-DF2, 1e-23 Pa in r²SCAN+rVV10, 1e-18 Pa in optB88-vdW and 1e-5 Pa in RPBE. In rev-vdW-DF2 at 50 to 250 and 325 to 650 °C the cycles leave over 1.5 units of adsorbed oxide on each nm². It's crowded by its footprint, a rough rule on which the growth can depend strongly. Near or below the simulated amounts of O*, DFT's layers rebuild the face or react, so their saturation is unsure, and a real face may go on reacting.", "rev-vdW-DF2": 250.0, "r²SCAN+rVV10": 225.0, "optB88-vdW": 100.0, "RPBE": 0.0}], "agreement": {"margin": 25.0, "all methods but RPBE": {"on_each_member's_sign": {"agree": 3, "disagree": 0}, "on_each_pair's_order": {"agree": 0, "disagree": 0, "too_close_to_tell": 3}}, "all methods": {"on_each_member's_sign": {"agree": 0, "disagree": 0, "too_close_to_tell": 3}, "on_each_pair's_order": {"agree": 0, "disagree": 0, "too_close_to_tell": 3}}, "r²SCAN+rVV10 against rev-vdW-DF2": {"on_each_member's_sign": {"agree": 3, "disagree": 0}, "on_each_pair's_order": {"agree": 0, "disagree": 0, "too_close_to_tell": 3}, "mean_difference": -33.3, "mean_absolute_difference_as_percent_of_the_mean_size": 13.8, "mean_absolute_difference_in_changes_between_members_as_percent_of_their_mean_size": null}, "optB88-vdW against rev-vdW-DF2": {"on_each_member's_sign": {"agree": 3, "disagree": 0}, "on_each_pair's_order": {"agree": 0, "disagree": 0, "too_close_to_tell": 3}, "mean_difference": -58.3, "mean_absolute_difference_as_percent_of_the_mean_size": 24.1, "mean_absolute_difference_in_changes_between_members_as_percent_of_their_mean_size": null}, "RPBE against rev-vdW-DF2": {"on_each_member's_sign": {"agree": 0, "disagree": 0, "too_close_to_tell": 3}, "on_each_pair's_order": {"agree": 0, "disagree": 0, "too_close_to_tell": 3}, "mean_difference": -242.0, "mean_absolute_difference_as_percent_of_the_mean_size": 100.0, "mean_absolute_difference_in_changes_between_members_as_percent_of_their_mean_size": null}}}]}